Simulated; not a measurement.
{"formula": "Ti3Cu4Sn4", "space_group": "Immm", "property": "magnetic ground state among collinear orders", "method": {"name": "r²SCAN", "program": "dft", "known_error": "On metals with no moment on V to Ni or in an f shell in our tests, it told rightly whether a magnet has a net moment or is an antiferromagnet in 4 of 7, gave moments to 7 of 18 that have no magnetic order, and made weak magnets' moments several times too large. Its competing phases and elements may have used any of our builds. Put on one zero, their energies agreed within 0.13 meV per atom in nine of ten, but about one magnetic run in fifty ended in another state."}, "notes": ["The moments are spins alone, and a site's is that within a sphere whose radius is about 0.4 of its atom's shortest bond.", "A label such as Ti1 counts that element's sites, in the structure's order.", "The values with spin–orbit coupling rest on a further run, with no atom moved and the spins started along c. All the others leave it out.", "The polarisation is averaged over about 0.1 eV.", "r²SCAN can give a metal moments that are too large, or that the real one lacks, and can choose the wrong order."], "caution": "Some of these results are doubtful; see the notes after them.", "structure": {"cell": {"a": 4.14, "b": 6.922, "c": 13.483}, "sites": [["Ti", "2a", 0, 0, 0], ["Ti", "4j", 0.5, 0, 0.3802], ["Cu", "8l", 0, 0.3024, 0.3204], ["Sn", "4h", 0, 0.2097, 0.5], ["Sn", "4i", 0, 0, 0.2137]], "relaxed_in": "r²SCAN", "starting_structure": "a guess, made by putting other elements into a structure that a learned potential had relaxed, and scaling its cell"}, "values": {"magnetic_order": "ferromagnetic", "kind_of_order_is_decided_in_this_method": true, "net_moment_μB_per_formula_unit": 1.82, "magnetisation_T": 0.11, "site_moments_μB": {"Ti1": 0.52, "Ti2": 0.63}, "spin_polarisation_at_fermi_level_percent": 4, "with_spin_orbit": {"sizes_of_spin_moments_μB": {"Ti": {"from": 0.54, "to": 0.64}}, "net_spin_moment_μB_per_formula_unit": 1.88}, "without_it_on_the_same_k_points": {"sizes_of_spin_moments_μB": {"Ti": 0.61}, "net_spin_moment_μB_per_formula_unit": 1.87}, "list_of_orders": [{"order": "parallel spins", "energy_meV_per_magnetic_atom": 0}, {"order": "spins opposed in none of the Ti2–Ti2 pairs at 3.23 Å, all of the Ti1–Ti1 pairs at 4.14 Å, all of the Ti2–Ti2 pairs at 4.14 Å and half at 5.35 Å", "energy_meV_per_magnetic_atom": 7.6}, {"order": "spins opposed in none of the Ti2–Ti2 pairs at 3.23 Å, none of the Ti1–Ti1 pairs at 4.14 Å, none of the Ti2–Ti2 pairs at 4.14 Å and all at 5.35 Å", "energy_meV_per_magnetic_atom": 8.1}, {"order": "spins opposed in all of the Ti2–Ti2 pairs at 3.23 Å, all of the Ti1–Ti1 pairs at 4.14 Å, all of the Ti2–Ti2 pairs at 4.14 Å and half at 5.35 Å", "energy_meV_per_magnetic_atom": 27}]}, "ground_state": {"method": "r²SCAN", "program": "dft", "energy_above_hull_meV_per_atom": 135}, "notes_on_the_results": {"notes": ["By their coarse meshes of k-points, the list's energies can be several meV off.", "This is the lowest state found from 13 collinear starts. The list's distances and energies, per Ti, are from rougher runs with fewer k-points, on the structure relaxed from parallel spins. With the full k-points, and relaxed only where that promised a gain, the best other state lies 7.9 meV per Ti higher. The list leaves out further states, from +15.6 up."]}}